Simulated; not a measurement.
{"material": "P6₃/mmc Ti₃Al(0001) on Cmcm Ta₃N₅(110)", "family": "metals on semiconductors and insulators", "design": {"substrate": "Ta3N5", "film": "Ti3Al", "fit": 1}, "method": "One abrupt interface between two stoichiometric slabs in vacuum, at 0 K, with the film strained to the substrate. Indices are on the axes of each space group's standard setting. Each crystal was relaxed beforehand in r²SCAN+rVV10 in VASP. The learned potential PET-MAD ranked its faces and endings, and with D3 chose the arrangement, and but for magnetic metals and some other magnets set the film's thinning and inner displacements and each slab's far face, which DFT holds as they are. r²SCAN+rVV10 in our DFT code (PAW, 480 eV, dipole correction) relaxed up to 6 Å on each side of the interface, and the same atoms of each slab alone, for up to three pairs of endings. The values are those of the pair with the highest work of separation less the cost of its two cuts, which is the potential's less what the bare slabs gain in DFT. Band edges are those of the unstrained bulk crystals in HSE06, plus any spin–orbit shift from r²SCAN in VASP, lined up by the atoms' potentials in each slab's middle, and followed to the interface along any field there.", "check_against_measurements": {"summary": "The barriers were compared with published measurements on 249 pairs, whatever face was measured and with a pair's two barriers related by its measured gap, and were 0.45 eV off for electrons and 0.53 for holes (root mean square), with the largest misses on wide gaps. Their differences between two substrates under one metal beat predicting none, though for electrons only narrowly without the gaps of over 5 eV, but those between two metals on one substrate didn't: they were 0.44 eV off against 0.38, though 70% of those measured at 0.2 eV or more had the right sign. The works were compared with those of 62 pairs, mostly from liquid drops on ceramics or glass and then raised by 28% (the median by which the solid metals' calculated surface energies exceed their liquids' measured surface tensions), and were 0.76 J/m² too high on average, most of all on nitrides, SiC and diamond, and their differences were worse than predicting none (1.04 against 0.54 J/m²). The dipole is unchecked. Where two metals' barriers were calculated to differ by 0.65 eV or more, the measured difference was typically a third of that, so a ranking of metals is the calculation's, and may not hold in real contacts. The 25 electron barriers that were calculated at 0.6 eV or less, with 1.5 eV or more for holes, were 0.5 eV too low on average. About a fifth of the library was added after this comparison: most of its magnets, ordered alloys and semimetals, every crystal of over 24 atoms, and those with Pr, Nd or a noble gas. Eleven electron barriers with those metals, seven of them Cr's, were then 0.77 eV off, or 0.43 without Cr on BN, which was 2.2 eV too low. Three more were stopped unfinished.", "properties": {"electron barrier": {"bar": "missed, with an error in a change of substrate of 0.63 eV, against a bar of 0.40 and 1.31 for predicting no change", "least_change_taken_as_resolved": "0.65 eV"}, "hole barrier": {"bar": "missed, with an error in a change of substrate of 0.80 eV, against a bar of 0.40 and 1.71 for predicting no change", "least_change_taken_as_resolved": "0.8 eV"}}, "failed": {"a barrier's change between two metals on one substrate": "an error of 0.44 eV, against a bar of 0.40 and 0.38 for predicting no change", "work of separation": "an error in a change of 1.04 J/m², against a bar of 0.45 and 0.54 for predicting no change"}}, "known_limit": "Against measurements of liquid metals on crystals with a gap, this method's works of separation did worse than predicting no change. They are those of ideal, clean faces, and can be many times the measured ones, above all on diamond, SiC and nitrides. Our DFT code often warns that a k-mesh, which is shifted off Γ, lacks the crystal's symmetry. For 107 bulk crystals with that warning, the HSE06 gaps were within 0.1 eV of VASP's. Its effect on the slabs is untested.", "warnings": ["Nothing tests how far the two crystals would react in time, or whether this interface could be grown. Other faces, endings or oxygen contents can give very different values."], "caution": "Some of these results are doubtful; see the notes after them.", "substrate": {"formula": "Ta3N5", "space_group": "Cmcm", "lattice_lengths_A": [3.874, 10.24, 10.272], "face": "(110)", "cells_in_the_ending": 1, "outer_planes_before_relaxing": "N₃, Ta₃ at 0.6 Å, N₂ at 0.9 Å, N₂ at 1.3 Å", "on_the_relaxed_bare_face": "each element's outermost atom lies at a depth of 0.0 Å for N and 0.5 Å for Ta", "hse06_gap_eV": 2.24, "r2scan_rvv10_gap_without_spin_orbit_coupling_eV": 1.58, "spin_orbit_coupling_included": true, "bare_ionisation_energy_eV": 6.24, "bare_electron_affinity_eV": 4.01}, "film": {"formula": "Ti3Al", "space_group": "P6_3/mmc", "lattice_lengths_A": [5.74, 5.74, 4.624], "face": "(0001)", "cells_in_the_ending": 1, "outer_planes_before_relaxing": "Ti₃Al, Ti₃Al at 2.3 Å", "on_the_relaxed_bare_face": "each element's outermost atom lies at a depth of 0.0 Å for Al and 0.1 Å for Ti", "note": "The lattice lengths are the unstrained crystal's, and the bare levels the strained film's.", "bare_work_function_eV": 4.4}, "fit": "2 cells of Ti₃Al(0001) on 1 of Ta₃N₅(110), with [11-20] along [1-10], in 56.2 Å² and 152 atoms; the film is strained by +3.3% and −4.6% in the plane and +0.3% along its normal", "values": {"electron_barrier_eV": 0.3, "hole_barrier_eV": 1.93, "work_of_separation_J_per_m2": 3.34, "shortest_distance_across_A": 1.92, "interface_dipole_eV": 0.09}, "standard_errors": {"electron_barrier_eV": 0.2, "hole_barrier_eV": 0.2, "interface_dipole_eV": 0.2}, "definitions": {"electron_barrier_eV": "The substrate's conduction edge less the Fermi level.", "hole_barrier_eV": "The Fermi level less the substrate's valence edge.", "work_of_separation_J_per_m2": "The energy to part the interface into two relaxed slabs, with the film still strained.", "shortest_distance_across_A": "The shortest distance between an atom of the substrate and one of the film.", "interface_dipole_eV": "How far joining raises the film's levels against the substrate's, from where a common vacuum level puts them.", "standard_errors": "Rough allowances for tied endings, a field in a slab, charge in r²SCAN's bands or a semimetal's gap on the k-mesh. They aren't statistical, and leave out the method's own error."}, "search": ["the learned potential PET-MAD, with D3's dispersion, relaxed 32 placings, and has a work of separation of 3.47 J/m² for this one", "Ta₃N₅ ends, before relaxing and in one cell of its face, in N₃, Ta₃ at 0.6 Å, N₂ at 0.9 Å, N₂ at 1.3 Å", "Ti₃Al ends, before relaxing and in one cell of its face, in Ti₃Al, Ti₃Al at 2.3 Å"], "other_endings": [], "bonding": "shortest distance across 1.92 Å (Al–N, the film's atom first); contacts within 1.17 times their covalent radii and 0.7 Å of both atoms' shortest: Al–N 3.6 per nm² at 1.92–2.24 Å, Ti–N 23.1 per nm² at 1.96–2.34 Å, Ti–Ta 1.8 per nm² at 2.62 Å, Al–Ta 1.8 per nm² at 2.80 Å", "structure": {"cell_A": [[5.474, 0.0, 0.0], [0.0, 10.272, 0.0], [0.0, 0.0, 48.0]], "symbols": "N N N Ta Ta Ta N N N N Ta Ta Ta N N N N N N Ta Ta Ta N N N N Ta Ta Ta N N N N N N Ta Ta Ta N N N N Ta Ta Ta N N N N N N Ta Ta Ta N N N N Ta Ta Ta N N N N N N Ta Ta Ta N N N N Ta Ta Ta N N N N N N Ta Ta Ta N N N N Ta Ta Ta N N N N N N Ta Ta Ta N N N N Ta Ta Ta N N N Ti Ti Ti Al Ti Ti Ti Al Ti Ti Ti Al Ti Ti Ti Al Ti Ti Ti Al Ti Ti Ti Al Ti Ti Ti Al Ti Ti Ti Al Ti Ti Ti Al Ti Ti Ti Al", "substrate_atoms": 112, "positions_from_the_learned_potential_A": [[0.02, 9.51, 6.56], [0.02, 5.9, 6.56], [0.72, 2.57, 6.87], [0.86, 7.7, 7.1], [1.36, 4.5, 7.28], [1.37, 0.64, 7.28], [2.43, 9.01, 7.4], [2.42, 6.4, 7.41], [3.3, 1.21, 7.77], [3.3, 3.93, 7.76], [4.07, 5.76, 8.04], [4.07, 9.65, 8.04], [4.64, 2.57, 8.32], [5.16, 7.7, 8.59], [0.37, 0.75, 8.85], [0.37, 4.38, 8.85], [3.91, 9.51, 10.16], [3.91, 5.9, 10.16], [4.57, 2.57, 10.41], [4.96, 7.7, 10.62], [0.09, 4.53, 10.84], [0.09, 0.61, 10.84], [0.92, 9.05, 11.2], [0.92, 6.36, 11.2], [1.83, 1.22, 11.46], [1.83, 3.91, 11.46], [2.66, 5.75, 11.78], [2.66, 9.66, 11.78], [3.27, 2.57, 12.01], [3.65, 7.7, 12.15], [4.33, 0.76, 12.41], [4.33, 4.38, 12.41], [2.53, 9.52, 13.8], [2.53, 5.89, 13.8], [3.21, 2.57, 14.06], [3.6, 7.7, 14.2], [4.2, 4.52, 14.43], [4.2, 0.62, 14.43], [5.03, 9.05, 14.75], [5.03, 6.36, 14.75], [0.46, 1.22, 15.09], [0.46, 3.91, 15.09], [1.29, 5.75, 15.4], [1.29, 9.66, 15.4], [1.89, 2.57, 15.63], [2.28, 7.7, 15.78], [2.96, 0.76, 16.03], [2.96, 4.38, 16.03], [1.16, 9.52, 17.42], [1.16, 5.89, 17.42], [1.84, 2.57, 17.68], [2.23, 7.7, 17.83], [2.83, 4.52, 18.06], [2.83, 0.62, 18.06], [3.66, 9.05, 18.37], [3.66, 6.36, 18.37], [4.56, 1.22, 18.71], [4.56, 3.91, 18.71], [5.39, 5.75, 19.02], [5.39, 9.66, 19.02], [0.52, 2.57, 19.25], [0.91, 7.7, 19.4], [1.59, 0.76, 19.66], [1.59, 4.38, 19.66], [5.26, 9.52, 21.05], [5.26, 5.89, 21.05], [0.47, 2.57, 21.3], [0.86, 7.7, 21.45], [1.46, 4.52, 21.68], [1.46, 0.62, 21.68], [2.29, 9.05, 21.99], [2.29, 6.36, 21.99], [3.19, 1.22, 22.33], [3.19, 3.91, 22.33], [4.02, 5.75, 22.65], [4.02, 9.66, 22.65], [4.63, 2.57, 22.88], [5.01, 7.7, 23.02], [0.22, 0.76, 23.28], [0.22, 4.38, 23.28], [3.89, 9.52, 24.67], [3.89, 5.89, 24.67], [4.58, 2.57, 24.93], [4.96, 7.7, 25.07], [0.09, 4.52, 25.3], [0.09, 0.62, 25.3], [0.92, 9.04, 25.58], [0.92, 6.36, 25.63], [1.82, 1.21, 25.94], [1.82, 3.92, 25.98], [2.67, 5.77, 26.26], [2.66, 9.6, 26.23], [3.28, 2.57, 26.46], [3.65, 7.74, 26.7], [4.28, 0.69, 26.92], [4.33, 4.41, 26.85], [2.27, 9.46, 28.38], [2.57, 5.88, 28.31], [3.39, 2.6, 28.54], [3.5, 7.73, 28.81], [4.24, 4.5, 28.86], [3.69, 0.56, 28.83], [4.82, 9.19, 29.34], [5.02, 6.44, 29.42], [0.24, 1.68, 30.81], [0.58, 3.9, 29.46], [1.3, 5.74, 29.87], [0.97, 10.15, 29.89], [2.01, 2.62, 30.1], [2.58, 7.32, 30.7], [2.76, 0.62, 30.87], [3.46, 4.35, 30.73], [1.47, 1.09, 41.34], [2.79, 8.96, 41.33], [4.1, 1.1, 41.35], [0.05, 8.81, 41.44], [1.42, 7.89, 39.11], [0.05, 0.11, 39.1], [4.16, 7.89, 39.11], [2.79, 0.23, 39.06], [1.43, 1.15, 36.77], [2.79, 8.93, 36.76], [4.15, 1.15, 36.77], [0.05, 8.82, 36.76], [1.45, 8.03, 34.51], [0.04, 0.15, 34.56], [4.17, 7.79, 34.28], [2.83, 0.22, 34.48], [1.46, 1.24, 32.44], [2.73, 8.99, 31.86], [4.24, 1.12, 32.05], [0.06, 8.91, 32.29], [4.21, 6.23, 41.34], [0.05, 3.82, 41.33], [1.37, 6.23, 41.35], [2.79, 3.68, 41.44], [4.16, 2.75, 39.11], [2.79, 5.25, 39.1], [1.42, 2.75, 39.11], [0.05, 5.37, 39.06], [4.17, 6.28, 36.77], [0.05, 3.8, 36.76], [1.41, 6.28, 36.77], [2.79, 3.68, 36.76], [4.1, 2.71, 34.39], [2.82, 5.33, 34.57], [1.36, 2.86, 34.57], [0.03, 5.33, 34.35], [4.15, 6.23, 31.45], [5.26, 3.6, 31.55], [1.45, 6.58, 32.41], [2.54, 3.94, 32.39]], "relaxed_positions_A": [[0.02, 9.51, 6.56], [0.02, 5.9, 6.56], [0.72, 2.57, 6.87], [0.86, 7.7, 7.1], [1.36, 4.5, 7.28], [1.37, 0.64, 7.28], [2.43, 9.01, 7.4], [2.42, 6.4, 7.41], [3.3, 1.21, 7.77], [3.3, 3.93, 7.76], [4.07, 5.76, 8.04], [4.07, 9.65, 8.04], [4.64, 2.57, 8.32], [5.16, 7.7, 8.59], [0.37, 0.75, 8.85], [0.37, 4.38, 8.85], [3.91, 9.51, 10.16], [3.91, 5.9, 10.16], [4.57, 2.57, 10.41], [4.96, 7.7, 10.62], [0.09, 4.53, 10.84], [0.09, 0.61, 10.84], [0.92, 9.05, 11.2], [0.92, 6.36, 11.2], [1.83, 1.22, 11.46], [1.83, 3.91, 11.46], [2.66, 5.75, 11.78], [2.66, 9.66, 11.78], [3.27, 2.57, 12.01], [3.65, 7.7, 12.15], [4.33, 0.76, 12.41], [4.33, 4.38, 12.41], [2.53, 9.52, 13.8], [2.53, 5.89, 13.8], [3.21, 2.57, 14.06], [3.6, 7.7, 14.2], [4.2, 4.52, 14.43], [4.2, 0.62, 14.43], [5.03, 9.05, 14.75], [5.03, 6.36, 14.75], [0.46, 1.22, 15.09], [0.46, 3.91, 15.09], [1.29, 5.75, 15.4], [1.29, 9.66, 15.4], [1.89, 2.57, 15.63], [2.28, 7.7, 15.78], [2.96, 0.76, 16.03], [2.96, 4.38, 16.03], [1.16, 9.52, 17.42], [1.16, 5.89, 17.42], [1.84, 2.57, 17.68], [2.23, 7.7, 17.83], [2.83, 4.52, 18.06], [2.83, 0.62, 18.06], [3.66, 9.05, 18.37], [3.66, 6.36, 18.37], [4.56, 1.22, 18.71], [4.56, 3.91, 18.71], [5.39, 5.75, 19.02], [5.39, 9.66, 19.02], [0.52, 2.57, 19.25], [0.91, 7.7, 19.4], [1.59, 0.76, 19.66], [1.59, 4.38, 19.66], [5.26, 9.52, 21.05], [5.26, 5.89, 21.05], [0.47, 2.57, 21.3], [0.86, 7.7, 21.45], [1.46, 4.52, 21.68], [1.46, 0.62, 21.68], [2.29, 9.05, 21.99], [2.29, 6.36, 21.99], [3.19, 1.22, 22.33], [3.19, 3.91, 22.33], [4.02, 5.75, 22.65], [4.02, 9.66, 22.65], [4.63, 2.57, 22.88], [5.01, 7.7, 23.02], [0.22, 0.76, 23.28], [0.22, 4.38, 23.28], [3.89, 9.52, 24.67], [3.89, 5.89, 24.67], [4.58, 2.57, 24.93], [4.96, 7.7, 25.07], [0.09, 4.52, 25.3], [0.09, 0.62, 25.3], [0.92, 9.05, 25.6], [0.92, 6.36, 25.59], [1.83, 1.21, 25.95], [1.81, 3.92, 25.98], [2.65, 5.79, 26.25], [2.67, 9.6, 26.26], [3.24, 2.57, 26.46], [3.65, 7.73, 26.68], [4.33, 0.7, 26.96], [4.3, 4.42, 26.84], [2.41, 9.49, 28.34], [2.48, 5.92, 28.27], [3.3, 2.61, 28.5], [3.46, 7.69, 28.9], [4.15, 4.64, 28.82], [3.9, 0.65, 28.94], [4.67, 9.17, 29.84], [4.99, 6.48, 29.4], [-0.04, 1.57, 30.57], [0.41, 3.83, 29.31], [1.28, 5.63, 29.91], [1.02, 10.07, 29.68], [1.81, 2.63, 29.89], [2.41, 7.32, 30.66], [2.57, 0.7, 30.75], [3.3, 4.35, 30.62], [1.24, 1.12, 41.2], [2.56, 8.99, 41.19], [3.87, 1.13, 41.2], [-0.18, 8.84, 41.29], [1.19, 7.92, 38.97], [-0.18, 0.14, 38.96], [3.92, 7.92, 38.97], [2.56, 0.26, 38.91], [1.2, 1.18, 36.62], [2.56, 8.96, 36.62], [3.92, 1.17, 36.62], [-0.18, 8.85, 36.62], [1.26, 8.07, 34.34], [-0.23, 0.1, 34.32], [4.0, 7.78, 34.09], [2.57, 0.26, 34.34], [1.16, 1.24, 32.24], [2.59, 9.04, 31.74], [3.98, 1.28, 31.98], [-0.13, 8.94, 31.97], [3.98, 6.26, 41.2], [-0.18, 3.85, 41.19], [1.14, 6.26, 41.2], [2.56, 3.71, 41.29], [3.93, 2.78, 38.97], [2.56, 5.28, 38.96], [1.19, 2.78, 38.97], [-0.18, 5.4, 38.91], [3.94, 6.31, 36.62], [-0.18, 3.83, 36.62], [1.18, 6.31, 36.62], [2.56, 3.71, 36.62], [3.91, 2.72, 34.31], [2.63, 5.35, 34.4], [1.15, 2.84, 34.4], [-0.18, 5.33, 34.22], [3.96, 6.18, 31.49], [5.14, 3.65, 31.49], [1.3, 6.59, 32.34], [2.37, 3.91, 32.25]], "largest_force_eV_per_A": 0.029}, "notes_on_the_results": {"warnings": ["The Fermi level has reached r²SCAN's own conduction band, whose carriers hold it back, so the barriers are less sure. The edges are read just behind the relaxed atoms."]}, "run_times": ["structure search with the learned potential PET-MAD and D3 (152 atoms): 306 s on 16 vCPUs (AMD EPYC).", "r²SCAN+rVV10 potentials and edges of a bulk crystal in our DFT code (16 atoms): 6 s on 16 vCPUs (AMD EPYC).", "HSE06 band edges of a bulk crystal in our DFT code (16 atoms): 13 s on 16 vCPUs (AMD EPYC).", "r²SCAN+rVV10 relaxation of a slab in our DFT code, 4 runs (40 to 152 atoms): 73 to 1,490 s each on 16 vCPUs (AMD EPYC, Intel Xeon).", "r²SCAN+rVV10 single point of a slab in our DFT code, 3 runs (40 to 152 atoms): 48 to 360 s each on 16 vCPUs (Intel Xeon)."]}